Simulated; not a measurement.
{"property": "nucleation of a metal on a surface: a small cluster, flat against heaped", "metal": "Ag", "atoms": 6, "substrate": "θ-TaN(0001), with a full layer of NH in the places of the next N", "series": ["Ag clusters on θ-TaN(0001), with a full layer of NH in the places of the next N, by the number of atoms", "Clusters of 6 atoms on θ-TaN(0001), with a full layer of NH in the places of the next N, by the metal", "Clusters of 6 Ag atoms, by the substrate"], "slab": "The slab was cut from the bulk crystal, with 7 atomic layers, and Ta outermost on both sides before its top was covered. The lowest 3 are held at the bulk's places. Its cell has 108 atoms. θ-TaN has the structure of WC, and isn't the usual hexagonal phase, ε. Barrier films are mostly cubic or amorphous. The full, ordered layer is an idealised ending.", "method": "Plane-wave PAW DFT, with a dipole correction, a 3×3 k-mesh and 0.15 eV of Gaussian smearing, from which the energies are extrapolated to none. PBEsol (cutoff 510 eV) chose the structures. r²SCAN+rVV10 (510 eV) and RPBE (510 eV) relaxed those again wherever they give a value, with no wider search. All are on r²SCAN+rVV10's lattice. In the DFT code each final energy had a search for lower electronic states with collinear spins, which doesn't try every magnetic order. There is no spin–orbit, zero-point or thermal term, and no vibrations were calculated. The free atom is in each method's lowest state, which needn't be the real atom's.", "search": "The learned potentials PET-MAD-S v1.6.0 and PET-OMat-S v1.0.0 (with D3) and a third one relaxed 530 random, grown and altered starts, and any that split or came within 4.3 Å of its periodic image was dropped. PBEsol at 450 eV on a 2×2 k-mesh shifted off Γ began to relax 20 of their low structures, and went on with 8, of which 5 had the full settings. A potential also chose some of the relaxations' steps, but every structure here ends on DFT's own forces (at most 0.06 eV/Å, or 0.08 in the other relaxed methods). In r²SCAN+rVV10 the lone adatom is a lower one, at another site or spin than the one that is printed, from a separate search for its diffusion in the same cell. The clusters had no such search, so that is left out of the agreement on the binding's sign.", "definitions": "A cluster is heaped if an atom sits on top of others, or stands over 1.2 Å above one and clearly further from the slab, so an upright one counts. Any other is called flat, and can be tilted, puckered or even three-dimensional. Either may be a saddle. One under which a bond of the slab has parted counts apart, as reacted. Reactions, alloying and defects weren't searched for. But for their difference, the energies are of the lower of flat and heaped, and a positive binding is a gain.", "known_errors": "This method missed our own marks against measurements. In r²SCAN+rVV10, dimers' binding on metals had a median error of 47% (0.09 eV; always guessing the measured median gives 34%), too strong in 6 of 14, with the right sign in 10 of 11 changes over 0.1 eV. Lone atoms' binding, nearly all on metals, had a median error of 26% (0.53 eV; always guessing the measured median gives 15%), too strong in 21 of 26, with the right sign in 48 of 62 changes over 0.1 eV. Whether the flat cluster of six is the lower gave the observed wetting in 50 of 59 pairs, and wrongly said 'wets' in 9 and 'does not wet' in 0, while guessing that metals alone are wetted gets 50. No nitride, silica or passivated face was among these. A search of twice the effort from another seed, on 25 random pairs of this sort, ended over 0.1 eV lower for 8 of 129 structures and as much higher for 1 (by at most 1.2 eV, or 11% of that one's binding against free atoms). It found 6 forms that the first hadn't, and missed 3. With a denser mesh (and a metal one layer thicker) or a wider sheet, the binding per atom of 12 clusters of four against free atoms moved by at most 0.09 eV (2%). Heaped less flat moved by at most 0.11 eV (10% of its mean size), but for one case whose new search missed the lowest heap, by 2.0 eV.", "doubts": ["Some of these results are doubtful; see the notes after them."], "energies_eV": {"heaped less flat, for the whole cluster (positive if flat is lower)": {"PBEsol": -0.06, "r²SCAN+rVV10": -0.05}, "binding per atom, against lone adatoms": {"PBEsol": 1.28, "r²SCAN+rVV10": 1.23, "RPBE": 1.07}, "binding of the last atom, against a lone adatom": {"PBEsol": 1.62, "r²SCAN+rVV10": 1.63, "RPBE": 1.81}, "energy per atom over the bulk metal": {"PBEsol": 1.3, "r²SCAN+rVV10": 1.31, "RPBE": 0.77}, "binding per atom, against free atoms": {"PBEsol": 1.78, "r²SCAN+rVV10": 1.86, "RPBE": 1.24}, "binding against two clusters, of 4 and 2 atoms": {"PBEsol": 1.68, "r²SCAN+rVV10": 1.83, "RPBE": 1.76}, "binding against two clusters, of 3 and 3 atoms": {"PBEsol": 1.61, "r²SCAN+rVV10": 1.59, "RPBE": 2.22}}, "agreement_on_the_sign": {"heaped less flat, for the whole cluster (positive if flat is lower)": "too close to tell, as a value is within 0.05 eV of zero", "binding per atom, against lone adatoms": "all 2 methods agree"}, "changes_of_form": ["In RPBE the heaped cluster became flat."], "structures_in_PBEsol": {"surface_cell_ang": [[10.15, 0.0], [-5.07, 8.79]], "flat": {"shape": "planar", "raised_atoms": 0, "distances_between_neighbours_ang": [2.66, 2.66, 2.66, 2.67, 2.67, 2.67, 2.72, 2.72, 2.72], "each_atom's_nearest_in_the_slab_ang": ["H 2.55, H 2.69, H 2.74", "H 2.47", "H 2.54, H 2.71, H 2.74", "H 2.47", "H 2.47", "H 2.54, H 2.70, H 2.75"], "heights_over_the_clean_slab's_highest_atom_but_H_ang": [3.09, 3.3, 3.09, 3.29, 3.29, 3.1], "largest_move_of_a_slab_atom_but_H_ang": 0.02, "bader_charge_e": -0.09, "atoms'_Hirshfeld_moments_muB": [0.0, 0.0, 0.0, 0.0, 0.0, 0.0], "moment_of_the_cell_muB": 0.0, "work_function_eV": 3.99, "binding_within_the_cluster_lifted_off_and_frozen_eV": 9.89, "binding_of_that_frozen_cluster_to_the_slab_eV": 0.76, "distance_to_its_periodic_image_ang": 4.8, "atoms_from_its_middle_ang": ["Ag -2.72 1.41 -0.10", "Ag -0.07 1.57 0.10", "Ag 2.59 1.65 -0.10", "Ag 1.39 -0.72 0.10", "Ag -1.32 -0.85 0.10", "Ag 0.14 -3.07 -0.10"], "nearest_slab_atoms_ang": ["H 0.86 1.44 -2.18", "H 0.79 -1.48 -2.18", "H -1.70 0.04 -2.18", "H 3.36 2.92 -2.16", "H 0.83 -4.38 -2.16", "H -4.23 1.46 -2.16", "H -1.70 2.89 -2.17", "H 3.32 0.02 -2.17", "H -1.67 -2.90 -2.17"]}, "heaped": {"shape": "three-dimensional", "raised_atoms": 5, "distances_between_neighbours_ang": [2.63, 2.63, 2.65, 2.65, 2.67, 2.67, 2.71, 2.73, 2.74], "each_atom's_nearest_in_the_slab_ang": ["H 2.62, H 2.87", "H 2.73, H 2.78", "H 2.77, H 2.80, H 3.13", "H 2.61, H 2.93", "H 2.72, H 2.79", "H 2.23, H 2.23, H 2.31, N 2.52, N 2.53, N 2.71"], "heights_over_the_clean_slab's_highest_atom_but_H_ang": [3.35, 3.34, 3.37, 3.37, 3.35, 1.93], "largest_move_of_a_slab_atom_but_H_ang": 0.07, "bader_charge_e": -0.04, "atoms'_Hirshfeld_moments_muB": [0.0, 0.0, 0.0, 0.0, 0.0, 0.0], "moment_of_the_cell_muB": 0.0, "work_function_eV": 4.21, "binding_within_the_cluster_lifted_off_and_frozen_eV": 9.77, "binding_of_that_frozen_cluster_to_the_slab_eV": 0.94, "distance_to_its_periodic_image_ang": 5.5, "atoms_from_its_middle_ang": ["Ag -1.57 2.57 0.23", "Ag -1.61 -0.10 0.22", "Ag 0.73 1.30 0.25", "Ag 3.01 -0.02 0.25", "Ag 0.75 -1.43 0.23", "Ag -1.31 -2.32 -1.19"], "nearest_slab_atoms_ang": ["H -0.13 -3.98 -2.11", "H -3.33 -2.12 -2.11", "H -0.26 -0.48 -2.12", "N -0.37 -3.71 -3.07", "N -2.99 -2.20 -3.07", "H 2.15 0.70 -2.10", "H -0.43 2.19 -2.10", "N -0.37 -0.68 -3.12", "H -2.88 0.76 -2.09", "H 2.13 -2.14 -2.09", "H -2.88 3.63 -2.09", "H 4.62 -0.70 -2.09", "Ta -1.24 -2.20 -4.30"]}}, "lone_adatom": {"binding_against_the_free_atom_eV": {"PBEsol": 0.51, "r²SCAN+rVV10": 0.62, "RPBE": 0.17}, "in_PBEsol": {"each_atom's_nearest_in_the_slab_ang": ["H 2.33, H 2.33, H 2.38"], "heights_over_the_clean_slab's_highest_atom_but_H_ang": [2.78], "largest_move_of_a_slab_atom_but_H_ang": 0.02, "bader_charge_e": -0.21, "atoms'_Hirshfeld_moments_muB": [0.0], "moment_of_the_cell_muB": 0.0, "work_function_eV": 3.95}}, "free_atom's_unpaired_electrons": {"PBEsol": 1.0, "r²SCAN+rVV10": 1.0, "RPBE": 1.0}, "bulk_metal_cohesive_energy_eV": {"PBEsol": 3.09, "r²SCAN+rVV10": 3.17, "RPBE": 2.02}, "clean_slab_in_PBEsol": {"work_function_eV": 2.85}, "other_runs": "Those of the lone adatom, the clean slab and the other references are in this pair's record of two atoms, and each smaller cluster's in its own.", "notes_on_the_results": {"doubts": ["The lone adatom is only metastable. A separate search found one that stretches or opens a bond of the surface, and is more strongly bound by 0.20 eV in r²SCAN+rVV10 (24% of its binding).", "With 4, 5 and 6 Ag a learned potential gave a lower structure that came too near its periodic image, such as an endless chain, so a larger cell may hold a lower and longer shape.", "The program questioned the state or energy of the lone adatom in r²SCAN+rVV10 (lower_energy_magnetic_state, unconfirmed_state), the heaped cluster of 5 in r²SCAN+rVV10 (lower_energy_magnetic_state), the flat cluster in r²SCAN+rVV10 (lower_energy_magnetic_state), the heaped cluster in r²SCAN+rVV10 (lower_energy_magnetic_state) and the clean slab in r²SCAN+rVV10 (lower_energy_magnetic_state).", "The clean slab is magnetic in r²SCAN+rVV10, which may be an artefact, and the energies there include whatever of that magnetism the metal quenches."]}, "run_times": ["relaxations with a learned potential, and not DFT, 5 runs (114 atoms): 1 to 28 s each on one shared H100.", "search for a cluster's structures on the learned potential PET-MAD-S v1.6.0 (114 atoms): 626 s on 8 vCPUs (Intel Xeon).", "search for a cluster's structures on the learned potential PET-OMat-S v1.0.0 (114 atoms): 410 s on 8 vCPUs (AMD EPYC).", "PBEsol points of a first look at a cluster, in the DFT code, 9 runs (114 atoms): 99 to 212 s each on 8 vCPUs (AMD EPYC, Intel Xeon).", "PBEsol points of a first look at a cluster (first steps chosen on PET-MAD-S v1.6.0, corrected to them), in the DFT code, 5 runs (114 atoms): 110 to 341 s each on 8 vCPUs (AMD EPYC, Intel Xeon).", "PBEsol points of a first look at a cluster (first steps chosen on PET-OMat-S v1.0.0, corrected to them), in the DFT code, 6 runs (114 atoms): 97 to 371 s each on 8 vCPUs (AMD EPYC, Intel Xeon).", "PBEsol points that relax a cluster (first steps chosen on PET-OMat-S v1.0.0, corrected to them), in the DFT code (114 atoms): 281 s on 8 vCPUs (Intel Xeon).", "PBEsol points that relax a cluster, with the search for lower states, in the DFT code, 4 runs (114 atoms): 622 to 1,478 s each on 32 vCPUs (AMD EPYC 9755, Intel Xeon).", "PBEsol points that relax a cluster, with the search for lower states (first steps chosen on PET-MAD-S v1.6.0, corrected to them), in the DFT code (114 atoms): 427 s on 32 vCPUs (AMD EPYC).", "r²SCAN+rVV10 points that relax a cluster, with the search for lower states (first steps chosen on PET-MAD-S v1.6.0, corrected to them), in the DFT code (114 atoms): 2,857 s on 32 vCPUs (AMD EPYC).", "RPBE points that relax a cluster, with the search for lower states (first steps chosen on PET-MAD-S v1.6.0, corrected to them), in the DFT code (114 atoms): 1,125 s on 32 vCPUs (AMD EPYC).", "PBEsol single points of a cluster lifted off its slab, with the search for lower states, in the DFT code, 2 runs (6 atoms): 13 to 30 s each on 8 vCPUs (AMD EPYC, Intel Xeon).", "r²SCAN+rVV10 points that relax a cluster, with the search for lower states, in the DFT code (114 atoms): 5,107 s on 32 vCPUs (Intel Xeon).", "RPBE points that relax a cluster, with the search for lower states, in the DFT code, 2 runs (114 atoms): 1,636 to 1,712 s each on 32 vCPUs (Intel Xeon)."]}